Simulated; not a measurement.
{"formula": "RaCaMgAs2", "space_group": "Cmc2_1", "property": "effective masses", "method": {"name": "r²SCAN+rVV10 without spin–orbit coupling or phonons, as the bare bands' conductivity masses, averaged over each edge's carriers at 300 K", "program": "The DFT code and BoltzTraP2 26.3.1", "known_error": "In our tests against HSE06 with spin–orbit coupling, r²SCAN's mean masses were 8% off for the electrons of 12 semiconductors and 13% off for the holes of nine, which were mostly too light."}, "notes": ["A carrier's mass is the harmonic mean over directions.", "The distance to the next band is the least at one k-point, among the states within 0.1 eV of the edge.", "Spin–orbit coupling on its heavy atoms can change the masses markedly.", "Coordinates of k are in the reciprocal axes of the conventional cell.", "The remaining notes are on the crystal's structure and ground state.", "Nearly all the compounds of Ra from which the hull is built are copies of like elements' compounds, so a missing competing phase is likelier than usual."], "caution": "The crystal's structure or ground state is in some doubt; see the notes after the results.", "values": {"electron_mass_mₑ": 0.37, "electron_masses_by_direction_mₑ": {"along a": 0.18, "along c": 0.65, "along b": 0.91}, "electron_density_of_states_mass_mₑ": 0.45, "effective_density_of_conduction_states_at_300_K_per_cm3": 7.7e+18, "conduction_bottom_at": "zone-boundary point k = (0, 1, 0)", "distance_to_the_next_conduction_band_eV": 1.15, "hole_mass_mₑ": 0.47, "hole_masses_by_direction_mₑ": {"along c": 0.2, "along a": 1.4, "along b": 1.7}, "hole_density_of_states_mass_mₑ": 0.68, "effective_density_of_valence_states_at_300_K_per_cm3": 1.4e+19, "valence_top_at": "Γ", "distance_to_the_next_valence_band_eV": 0.26}, "structure": {"cell": {"a": 4.485, "b": 18.11, "c": 7.128}, "sites": [["Ra", "4a", 0, 0.1978, 0], ["Ca", "4a", 0, 0.0241, 0.2863], ["Mg", "4a", 0, 0.4091, 0.1179], ["As", "4a", 0, 0.1591, 0.5236], ["As", "4a", 0, 0.4474, 0.4951]], "relaxed_in": "r²SCAN+rVV10", "starting_structure": "a guess, made by putting other elements into another crystal's structure, with its cell estimated from like compounds, by learned potentials and a fit to DFT's volumes"}, "ground_state": {"method": "r²SCAN+rVV10", "program": "dft", "energy_above_hull_meV_per_atom": 0, "magnetic_order": "none"}, "notes_on_the_results": {"notes": ["The remaining notes are on the crystal's structure and ground state.", "At its size, the gap in r²SCAN+rVV10 is typically 20 to 40% too narrow, by our tests, and can be under half the real one."]}, "run_times": {"this_property": ["r²SCAN+rVV10 single point with band energies (10 atoms, 36 k-points, bands at 40 k-points): 78 s on 4 vCPUs (Intel Xeon).", "r²SCAN+rVV10 single point with band energies, 5 runs (10 atoms, 36 k-points): from 39 s (bands at 132 k-points) to 1.8 min (bands at 320 k-points) on 16 vCPUs (Intel Xeon), summing to 6.5 min.", "BoltzTraP2, band interpolation and Boltzmann transport (10 atoms, 5 bands, 615 irreducible k-points): 19 s on 4 vCPUs (AMD EPYC).", "Together these used 1.8 vCPU-hours."]}}